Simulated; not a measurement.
{"property": "ideal shear strength", "host": "InP", "host_structure": "zinc-blende", "load": "shear on (1 1 1) along [1 1 -2]", "guest": "Bi on 1 of 8 P sites", "cell": "In8P7Bi", "series": ["The ideal strength of zinc-blende InP in shear on (1 1 1) along [1 1 -2], with a guest on 1 of 8 P sites", "The ideal strength of zinc-blende InP in shear on (1 1 1) along [1 1 -2], by its share of Bi on P sites"], "definition": "The crystal's (1 1 1) planes, whose normal is z, are sheared evenly towards [1 1 -2], which is x, with its atoms and the other five stresses relaxed. The guests form an ordered, neutral superlattice, whether or not so much would dissolve. Its planes of guests can set the peak, so a random solution's strength may be quite different. The ideal strength is the first peak of the true stress against the engineering strain, along a path that keeps the cell's periodicity and the symmetry that the load leaves. It is an upper bound for a crystal with no defects, and real ones usually fail far below it.", "method": "r²SCAN, PBEsol and RPBE each relaxed the crystal and followed its own path, in VASP 6.6.1 (a patched build), in a cell of 16 atoms with 216 k-points and Gaussian smearing of 0.1 eV. All values are from plane waves to 600 eV and the PAW datasets In_d_GW, P_h and Bi_d_GW. Stresses were corrected for the basis's Pulay stress. An optimiser of ours relaxed whatever the load's symmetry leaves free, until what was left should change the stress by about 1% or 0.02 GPa, though a point, even the peak, can be some 6% high where the crystal is about to give way. The highest point was then nudged, within that symmetry, and relaxed again more tightly. A fall of under 2% or 0.1 GPa isn't counted as a peak. The peak is the highest calculated point, so its strain can be off by half a step, and its stress can be about 2% low. HSE06 is a single point at r²SCAN's peak, on 8 k-points. Its stress is the slope of its energy along that path, with r²SCAN's change to the finer mesh added, so it only estimates its own peak. The runs had no spin, and at the highest stress a start from parallel moments found no lower state. With no load, the cell was also relaxed from a shake, which found nothing over 0.015 eV lower. It was then relaxed with each unlike bond of the guest pulled open by 1 Å, which found nothing over 0.01 eV lower. The pure host's path, on its own usual k-mesh, was tested near its highest stress, and further back if it was unstable there. The test took the phonons by finite displacements (Phonopy), at the 16 wavevectors of a supercell of 32 atoms with 48 k-points, and long waves in every direction from the elastic constants under that stress. It misses instabilities at other wavevectors, and any that has healed by that strain. Wavevectors are in the conventional cell's reciprocal vectors. Gaps are those on the k-mesh. There is no spin–orbit coupling, zero-point motion or temperature.", "known_errors": "Values of this sort haven't been checked against measurements. In a sample of cases, a finer k-mesh with less smearing moved most peaks by under 1%, but several metals' by up to 7%. Where a curve pauses, the mesh can also decide whether that pause counts as the first peak, and so change the value severalfold. Single points in a second code, our DFT code, on the same structures gave most peak stresses within 2%, and all over 1 GPa within 6%. Where PBEsol's peak was estimated in the same way as HSE06's, as a test, it missed that functional's own by 1% at the median, but by over 10% in a few cases.", "doubts": ["Some of these results are doubtful; see the notes after them."], "peak_stress_GPa": {"r2SCAN": 3.47, "PBEsol": 2.75, "RPBE": 3.19, "HSE06": 3.96}, "agreement": "The methods span 1.21 GPa, or 36% of their mean size.", "strain_at_the_peak_percent": {"r2SCAN": 26.2, "PBEsol": 19.2, "RPBE": 28.0}, "how_the_path_ends": {"r2SCAN and RPBE": "The stress passes through a smooth peak.", "PBEsol": "The stress passes through a smooth peak. Followed on to a strain of 31.5%, it didn't climb clearly higher."}, "earlier_instability": "Whether a distortion that the path forbids sets in earlier wasn't tested. In r²SCAN, in the pure host, no tested phonon or long wave is clearly unstable at a strain of 31.5%, where the stress is 96% of its highest.", "pure_host_peak_stress_on_the_same_k_points_GPa": {"r2SCAN": 4.76, "PBEsol": 3.98, "RPBE": 4.41}, "change_from_the_pure_host_percent": {"r2SCAN": -27.1, "PBEsol": -30.9, "RPBE": -27.7}, "agreement_on_the_change": "The methods agree on the sign. They span 3.8 percentage points, or 13% of their mean size.", "unstrained_crystal": {"space_group": "F-43m (216)", "conventional_cell_to_which_the_indices_refer_as_a_mean_over_the_supercell": {"r2SCAN": {"a_ang": 6.011}, "PBEsol": {"a_ang": 5.983}, "RPBE": {"a_ang": 6.133}}, "volume_that_the_guest_adds_good_to_about_1_r2SCAN_ang3": 22.3, "structure_r2SCAN": {"cell_ang": [[-2.454, 4.25, 6.941], [-2.454, -4.25, 6.941], [4.908, 0.0, 6.941]], "atoms_ang": ["In 0.000 0.000 -0.167", "In 2.612 0.000 3.526", "P 2.447 0.000 6.078", "In -1.306 -2.262 3.526", "P -1.223 -2.119 6.078", "In 1.232 -2.135 6.937", "P 1.223 -2.119 9.538", "In -1.306 2.262 3.526", "P -1.223 2.119 6.078", "In 1.232 2.135 6.937", "P 1.223 2.119 9.538", "In -2.465 0.000 6.937", "P -2.447 0.000 9.538", "In 0.000 0.000 10.423", "P 0.000 0.000 13.014", "Bi 0.000 0.000 2.603"]}}, "path_r2SCAN": {"columns": ["strain_percent", "stress_GPa", "energy_meV_per_atom", "volume_change_percent", "strain_along_z_percent", "the_In–Bi_bond_that_stretches_most_ang", "gap_eV"], "rows": ["0.0 | 0.0 | 0.0 | 0.0 | 0.0 | 2.77 | 0.21", "1.4 | 0.32 | 0.4 | 0.0 | 0.0 | 2.772 | 0.17", "3.5 | 0.8 | 2.4 | 0.0 | 0.0 | 2.775 | 0.12", "7.0 | 1.49 | 9.3 | -0.1 | 0.0 | 2.781 | 0.07", "10.5 | 2.08 | 20.1 | -0.3 | 0.0 | 2.787 | 0.13", "14.0 | 2.57 | 34.3 | -0.6 | 0.0 | 2.792 | 0.2", "17.5 | 2.96 | 51.2 | -1.0 | -0.1 | 2.801 | 0.21", "21.0 | 3.27 | 70.3 | -1.5 | -0.3 | 2.812 | 0.21", "22.8 | 3.36 | 80.5 | -1.8 | -0.4 | 2.818 | 0.18", "24.5 | 3.43 | 91.0 | -2.2 | -0.4 | 2.83 | 0.11", "26.2 | 3.47 | 101.6 | -2.6 | -0.6 | 2.84 | 0.0", "28.0 | 3.42 | 112.1 | -3.2 | -0.7 | 2.858 | 0.0", "31.5 | 3.34 | 132.5 | -4.4 | -0.8 | 2.899 | 0.0", "35.0 | 3.34 | 152.3 | -5.4 | -0.9 | 2.938 | 0.0", "38.5 | 3.39 | 172.0 | -6.1 | -1.0 | 2.974 | 0.0", "42.0 | 3.5 | 192.2 | -6.9 | -1.2 | 3.009 | 0.0"]}, "path_PBEsol_strain_percent_and_stress_GPa": "0.0 0.0; 1.4 0.3; 3.5 0.74; 7.0 1.38; 10.5 1.92; 14.0 2.35; 17.5 2.67; 19.2 2.75; 21.0 2.74; 24.5 2.64", "path_RPBE_strain_percent_and_stress_GPa": "0.0 0.0; 1.4 0.29; 3.5 0.71; 7.0 1.34; 10.5 1.89; 14.0 2.34; 17.5 2.71; 21.0 2.99; 24.5 3.16; 26.2 3.19; 28.0 3.19; 31.5 3.12; 35.0 3.06", "at_the_highest_stress_r2SCAN": {"space_group": "Cm (8)", "stresses_xx_yy_zz_yz_xz_xy_GPa_tension_positive": [-0.01, -0.01, -0.01, 0.0, 3.47, 0.0], "bonds_in_the_cell_with_their_lengths_unstrained_and_here_ang": ["2 In–Bi: 2.77 to 2.84", "5 In–P: 2.60 to 2.66", "4 In–P: 2.56 to 2.61", "1 In–P: 2.59 to 2.64", "1 In–P: 2.60 to 2.65", "1 In–P: 2.59 to 2.63", "2 In–Bi: 2.77 to 2.79", "2 more sets", "4 In–P: 2.56 to 2.54", "4 In–P: 2.60 to 2.57", "2 In–P: 2.59 to 2.55"], "structure": {"cell_ang": [[-0.498, 4.4, 6.903], [-0.498, -4.4, 6.903], [6.463, 0.0, 6.903]], "atoms_ang": ["In -0.216 0.000 -0.233", "In 3.460 0.000 3.674", "P 3.752 0.000 6.193", "In -0.251 -2.273 3.451", "P 0.406 -2.209 5.974", "In 2.853 -2.298 7.015", "P 3.738 -2.208 9.518", "In -0.251 2.273 3.451", "P 0.406 2.209 5.974", "In 2.853 2.298 7.015", "P 3.738 2.208 9.518", "In -0.546 0.000 6.888", "P 0.274 0.000 9.412", "In 2.745 0.000 10.395", "P 3.423 0.000 12.936", "Bi 0.945 0.000 2.356"]}}, "gaps_there_on_HSE06's_mesh_eV": {"HSE06": 0.14, "r2SCAN": 0.07}, "notes_on_the_results": {"doubts": ["HSE06's estimate is rough, since on its coarser k-mesh the same estimate of r²SCAN's own stress is 5% off."]}, "run_times": ["r²SCAN relaxation of the crystal, in VASP, 2 runs (2 atoms): 41 to 186 s each on 16 vCPUs (AMD EPYC, Intel Xeon).", "r²SCAN relaxations of the crystal with its guest, in VASP (16 atoms): 1,177 s on 32 vCPUs (AMD EPYC).", "r²SCAN relaxation of the crystal, in VASP (16 atoms): 1,690 s on 32 vCPUs (AMD EPYC).", "r²SCAN relaxations along the path, in VASP, 11 runs (16 atoms): 1,291 to 3,148 s each on 32 vCPUs (AMD EPYC, Intel Xeon).", "r²SCAN relaxations along the path, in VASP, 7 runs (2 atoms): 278 to 1,731 s each on 16 vCPUs (AMD EPYC, Intel Xeon).", "r²SCAN phonons and stiffness of the unstrained crystal, in VASP (32 atoms): 2,566 s on 32 vCPUs (AMD EPYC).", "r²SCAN phonons and stiffness of the strained crystal, in VASP (32 atoms): 9,819 s on 32 vCPUs (Intel Xeon).", "r²SCAN single point at the peak, and a trial of moments, in VASP (16 atoms): 1,666 s on 32 vCPUs (AMD EPYC).", "HSE06 single point at the peak, in VASP (16 atoms): 2,353 s on 32 vCPUs (Intel Xeon).", "r²SCAN single point at the peak, in VASP (16 atoms): 70 s on 32 vCPUs (AMD EPYC).", "PBEsol relaxation of the crystal, in VASP (16 atoms): 232 s on 32 vCPUs (AMD EPYC).", "PBEsol relaxations along the path, in VASP, 8 runs (16 atoms): 709 to 2,062 s each on 32 vCPUs (AMD EPYC, Intel Xeon).", "PBEsol relaxation of the crystal, in VASP (2 atoms): 33 s on 16 vCPUs (AMD EPYC).", "PBEsol relaxations along the path, in VASP (2 atoms): 707 s on 16 vCPUs (AMD EPYC).", "RPBE relaxation of the crystal, in VASP (16 atoms): 364 s on 32 vCPUs (AMD EPYC).", "RPBE relaxations along the path, in VASP, 7 runs (16 atoms): 723 to 2,302 s each on 32 vCPUs (AMD EPYC, Intel Xeon).", "RPBE relaxation of the crystal, in VASP (2 atoms): 25 s on 16 vCPUs (Intel Xeon).", "RPBE relaxations along the path, in VASP (2 atoms): 771 s on 16 vCPUs (AMD EPYC)."]}